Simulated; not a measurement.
{"property": "nucleation of a metal on a surface: a small cluster, flat against heaped", "metal": "Ta", "atoms": 2, "substrate": "Rh(111)", "series": ["Ta clusters on Rh(111), by the number of atoms", "Clusters of 2 atoms on Rh(111), by the metal", "Clusters of 2 Ta atoms, by the substrate"], "slab": "The slab was cut from the bulk crystal, and its lowest 32 atoms are held. Its cell has 64 atoms.", "method": "Plane-wave PAW DFT, with a dipole correction, a 3×3 k-mesh and 0.15 eV of Gaussian smearing, from which the energies are extrapolated to none. PBEsol (cutoff 420 eV) chose the structures. r²SCAN+rVV10 (450 eV) and RPBE (420 eV) relaxed those again wherever they give a value, with no wider search. Each of these has its own lattice constant. In the DFT code each final energy had a search for lower electronic states with collinear spins, which doesn't try every magnetic order. There is no spin–orbit, zero-point or thermal term, and no vibrations were calculated. The free atom is in each method's lowest state, which needn't be the real atom's.", "search": "The learned potentials PET-MAD-S v1.6.0 and PET-OMat-S v1.0.0 (with D3) relaxed 200 random, grown and altered starts, and any that split or came within 4.3 Å of its periodic image was dropped. PBEsol at 420 eV on a 2×2 k-mesh shifted off Γ began to relax 5 of their low structures, and went on with 1, of which 1 had the full settings. A potential also chose some of the relaxations' steps, but every structure here ends on DFT's own forces (at most 0.06 eV/Å, or 0.08 in the other relaxed methods).", "definitions": "A cluster is heaped if an atom sits on top of others, or stands over 1.2 Å above one and clearly further from the slab, so an upright one counts. Any other is called flat, and can be tilted, puckered or even three-dimensional. Either may be a saddle. One under which a bond of the slab has parted counts apart, as reacted. Reactions, alloying and defects weren't searched for. But for their difference, the energies are of the lower of flat and heaped, and a positive binding is a gain.", "known_errors": "This method missed our own marks against measurements. In r²SCAN+rVV10, dimers' binding on metals had a median error of 47% (0.09 eV; always guessing the measured median gives 34%), too strong in 6 of 14, with the right sign in 10 of 11 changes over 0.1 eV. Lone atoms' binding, nearly all on metals, had a median error of 26% (0.53 eV; always guessing the measured median gives 15%), too strong in 21 of 26, with the right sign in 48 of 62 changes over 0.1 eV. Whether the flat cluster of six is the lower gave the observed wetting in 50 of 59 pairs, and wrongly said 'wets' in 9 and 'does not wet' in 0, while guessing that metals alone are wetted gets 50. No nitride, silica or passivated face was among these. A search of twice the effort from another seed, on 25 random pairs of this sort, ended over 0.1 eV lower for 8 of 129 structures and as much higher for 1 (by at most 1.2 eV, or 11% of that one's binding against free atoms). It found 6 forms that the first hadn't, and missed 3. With a denser mesh (and a metal one layer thicker) or a wider sheet, the binding per atom of 12 clusters of four against free atoms moved by at most 0.09 eV (2%). Heaped less flat moved by at most 0.11 eV (10% of its mean size), but for one case whose new search missed the lowest heap, by 2.0 eV.", "doubts": ["Some of these results are doubtful; see the notes after them."], "energies_eV": {"binding per atom, against lone adatoms": {"PBEsol": -0.21, "r²SCAN+rVV10": -0.21, "RPBE": -0.2}, "binding of the last atom, against a lone adatom": {"PBEsol": -0.43, "r²SCAN+rVV10": -0.42, "RPBE": -0.39}, "energy per atom over the bulk metal": {"PBEsol": 0.44, "r²SCAN+rVV10": 0.43, "RPBE": 0.41}, "binding per atom, against free atoms": {"PBEsol": 8.49, "r²SCAN+rVV10": 7.87, "RPBE": 7.07}}, "agreement_on_the_sign": {"binding per atom, against lone adatoms": "all 3 methods agree"}, "forms_not_found": {"heaped": "The potentials' search gave no heaped structure, so DFT tried none."}, "structures_in_PBEsol": {"surface_cell_ang": [[10.69, 0.0], [5.35, 9.26]], "flat": {"shape": "a line", "raised_atoms": 0, "distances_between_neighbours_ang": [3.15], "each_atom's_nearest_in_the_slab_ang": ["Rh 2.30, Rh 2.31, Rh 2.45", "Rh 2.30, Rh 2.31, Rh 2.45"], "heights_over_the_clean_slab's_highest_atom_but_H_ang": [1.8, 1.8], "largest_move_of_a_slab_atom_but_H_ang": 0.18, "bader_charge_e": 1.86, "atoms'_Hirshfeld_moments_muB": [0.0, 0.0], "moment_of_the_cell_muB": 0.0, "work_function_eV": 3.8, "binding_within_the_cluster_lifted_off_and_frozen_eV": 2.49, "binding_of_that_frozen_cluster_to_the_slab_eV": 14.49, "distance_to_its_periodic_image_ang": 7.5, "atoms_from_its_middle_ang": ["Ta -1.57 0.00 0.00", "Ta 1.57 0.00 0.00"], "nearest_slab_atoms_ang": ["Rh -1.35 -1.55 -1.69", "Rh 1.36 -1.55 -1.69", "Rh -2.77 0.95 -1.73", "Rh 2.77 0.95 -1.73", "Rh 0.00 0.94 -1.63", "Rh -4.02 -1.43 -1.76", "Rh 4.03 -1.44 -1.76"]}}, "lone_adatom": {"binding_against_the_free_atom_eV": {"PBEsol": 8.7, "r²SCAN+rVV10": 8.09, "RPBE": 7.26}, "in_PBEsol": {"each_atom's_nearest_in_the_slab_ang": ["Rh 2.32, Rh 2.32, Rh 2.33"], "heights_over_the_clean_slab's_highest_atom_but_H_ang": [1.73], "largest_move_of_a_slab_atom_but_H_ang": 0.14, "bader_charge_e": 1.04, "atoms'_Hirshfeld_moments_muB": [0.0], "moment_of_the_cell_muB": 0.0, "work_function_eV": 4.36}}, "free_atom's_unpaired_electrons": {"PBEsol": 3.0, "r²SCAN+rVV10": 3.0, "RPBE": 3.0}, "bulk_metal_cohesive_energy_eV": {"PBEsol": 8.93, "r²SCAN+rVV10": 8.31, "RPBE": 7.48}, "clean_slab_in_PBEsol": {"work_function_eV": 5.29}, "notes_on_the_results": {"doubts": ["The clean slab is magnetic in r²SCAN+rVV10, which may be an artefact, and the energies there include whatever of that magnetism the metal quenches."]}, "run_times": ["search for a cluster's structures on the learned potential PET-MAD-S v1.6.0, 2 runs (65 to 66 atoms): 112 to 507 s each on 8 vCPUs (AMD EPYC, Intel Xeon).", "search for a cluster's structures on the learned potential PET-OMat-S v1.0.0, 2 runs (65 to 66 atoms): 99 to 341 s each on 8 vCPUs (AMD EPYC).", "PBEsol points of a first look at a cluster (first steps chosen on PET-MAD-S v1.6.0, corrected to them), in the DFT code, 5 runs (65 to 66 atoms): 50 to 73 s each on 8 vCPUs (AMD EPYC, AMD EPYC 9755).", "PBEsol points of a first look at a cluster (first steps chosen on PET-OMat-S v1.0.0, corrected to them), in the DFT code, 2 runs (66 atoms): 52 to 71 s each on 8 vCPUs (AMD EPYC).", "PBEsol points that relax a cluster, with the search for lower states (first steps chosen on PET-MAD-S v1.6.0, corrected to them), in the DFT code, 2 runs (65 to 66 atoms): 311 to 910 s each on 16 vCPUs (AMD EPYC, Intel Xeon).", "r²SCAN+rVV10 points that relax a cluster, with the search for lower states (first steps chosen on PET-MAD-S v1.6.0, corrected to them), in the DFT code, 2 runs (65 to 66 atoms): 495 to 664 s each on 16 vCPUs (AMD EPYC).", "RPBE points that relax a cluster, with the search for lower states (first steps chosen on PET-MAD-S v1.6.0, corrected to them), in the DFT code, 2 runs (65 to 66 atoms): 474 to 496 s each on 16 vCPUs (AMD EPYC).", "PBEsol single points of a cluster lifted off its slab, with the search for lower states, in the DFT code (2 atoms): 29 s on 8 vCPUs (AMD EPYC).", "r²SCAN+rVV10 relaxation of a bulk metal in the DFT code, 2 runs (1 atoms): 9 to 12 s each on 8 vCPUs (AMD EPYC).", "r²SCAN+rVV10 relaxation of a clean slab (64 atoms): 2,355 s on 16 vCPUs (Intel Xeon).", "PBEsol relaxation of a bulk metal in the DFT code, 2 runs (1 atoms): 8 s each on 8 vCPUs (AMD EPYC).", "PBEsol relaxation of a clean slab, 2 runs (64 atoms): 54 to 600 s each on 16 vCPUs (AMD EPYC, Intel Xeon).", "test of whether clusters break a slab's bonds, on the learned potential PET-MAD-S v1.6.0 (68 atoms): 160 s on 4 vCPUs (AMD EPYC).", "test of whether clusters break a slab's bonds, on the learned potential PET-OMat-S v1.0.0 (68 atoms): 96 s on 4 vCPUs (AMD EPYC).", "RPBE relaxation of a bulk metal in the DFT code, 2 runs (1 atoms): 8 to 9 s each on 8 vCPUs (AMD EPYC).", "RPBE relaxation of a clean slab, 2 runs (64 atoms): 99 to 563 s each on 16 vCPUs (Intel Xeon).", "PBEsol single point of a clean slab, with the search for lower states, in the DFT code (64 atoms): 215 s on 16 vCPUs (AMD EPYC).", "PBEsol states of a free atom in the DFT code (1 atoms): 16 s on 8 vCPUs (AMD EPYC).", "r²SCAN+rVV10 single point of a clean slab, with the search for lower states, in the DFT code (64 atoms): 660 s on 16 vCPUs (Intel Xeon).", "r²SCAN+rVV10 states of a free atom in the DFT code (1 atoms): 49 s on 8 vCPUs (AMD EPYC).", "RPBE single point of a clean slab, with the search for lower states, in the DFT code (64 atoms): 934 s on 16 vCPUs (Intel Xeon).", "RPBE states of a free atom in the DFT code (1 atoms): 17 s on 8 vCPUs (AMD EPYC)."]}